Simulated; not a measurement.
{"series": "Ir clusters on bare TaC(100)", "what_changes": "the number of atoms", "about": "These values are gathered from the members' own records, and the series may have further members that aren't given here. A pair of members is compared in the methods that have both. The methods disagree on it if two put it in opposite orders, each by more than any stated margin, and it's otherwise too close to tell if one is within that margin. Signs are counted likewise. A percentage is null where the mean size is within the margin. Agreement between methods doesn't show that they're right.", "quantities": [{"quantity": "heaped less flat, for the whole cluster (positive if flat is lower), in eV", "methods_and_checks": ["Slab DFT in our DFT code, on the lowest flat and heaped clusters that a search with learned potentials and DFT found. Each semilocal method relaxed those, and any hybrid's or VASP's values are single points. A positive binding is a gain. One that breaks or much stretches a bond of the slab counts as reacted, and is used only where no other was found, or where most clusters react. A cluster is heaped if an atom sits on top of others, or stands over 1.2 Å above one and clearly further from the slab, so an upright one counts. Any other is called flat, and can be tilted, puckered or even three-dimensional. Either may be a saddle. This method missed our own marks against measurements. In r²SCAN+rVV10, dimers' binding on metals had a median error of 47% (0.09 eV; always guessing the measured median gives 34%), too strong in 6 of 14, with the right sign in 10 of 11 changes over 0.1 eV. Lone atoms' binding, nearly all on metals, had a median error of 26% (0.53 eV; always guessing the measured median gives 15%), too strong in 21 of 26, with the right sign in 48 of 62 changes over 0.1 eV. Whether the flat cluster of six is the lower gave the observed wetting in 50 of 59 pairs, and wrongly said 'wets' in 9 and 'does not wet' in 0, while guessing that metals alone are wetted gets 50. No nitride, silica or passivated face was among these. The search can miss a form's lowest cluster, and the slab, its mesh or a sheet's cell can be too small. A search of twice the effort from another seed, on 25 random pairs whose surface mostly stays intact, ended over 0.1 eV lower for 8 of 129 structures and as much higher for 1 (by at most 1.2 eV, or 11% of that one's binding against free atoms). It found 6 forms that the first hadn't, and missed 3. With a denser mesh (and a metal one layer thicker) or a wider sheet, the binding per atom of 12 clusters of four against free atoms moved by at most 0.09 eV (2%). Heaped less flat moved by at most 0.11 eV (10% of its mean size), but for one case whose new search missed the lowest heap, by 2.0 eV."], "members": [{"member": "2 atoms", "r²SCAN+rVV10": 2.73, "RPBE": 2.18, "PBEsol": 3.13}, {"member": "3 atoms", "r²SCAN+rVV10": 1.24, "RPBE": 0.76, "PBEsol": 1.34}, {"member": "4 atoms", "r²SCAN+rVV10": 0.44, "RPBE": 0.16, "PBEsol": 0.46}, {"member": "5 atoms", "note": "Its own record lists doubts.", "r²SCAN+rVV10": -0.27, "RPBE": -0.47, "PBEsol": -0.46}, {"member": "6 atoms", "note": "Its own record lists doubts.", "r²SCAN+rVV10": -0.27, "RPBE": -0.46, "PBEsol": -0.1}], "agreement": {"margin": 0.05, "all methods": {"on_each_member's_sign": {"agree": 5, "disagree": 0}, "on_each_pair's_order": {"agree": 9, "disagree": 0, "too_close_to_tell": 1}}, "RPBE against r²SCAN+rVV10": {"on_each_member's_sign": {"agree": 5, "disagree": 0}, "on_each_pair's_order": {"agree": 9, "disagree": 0, "too_close_to_tell": 1}, "mean_difference": -0.34, "mean_absolute_difference_as_percent_of_the_mean_size": 34.3, "mean_absolute_difference_in_changes_between_members_as_percent_of_their_mean_size": 13.3}, "PBEsol against r²SCAN+rVV10": {"on_each_member's_sign": {"agree": 5, "disagree": 0}, "on_each_pair's_order": {"agree": 9, "disagree": 0, "too_close_to_tell": 1}, "mean_difference": 0.1, "mean_absolute_difference_as_percent_of_the_mean_size": 17.8, "mean_absolute_difference_in_changes_between_members_as_percent_of_their_mean_size": 17.7}}}, {"quantity": "binding of the last atom, against a lone adatom, in eV", "methods_and_checks": ["Slab DFT in our DFT code, on the lowest flat and heaped clusters that a search with learned potentials and DFT found. Each semilocal method relaxed those, and any hybrid's or VASP's values are single points. A positive binding is a gain. One that breaks or much stretches a bond of the slab counts as reacted, and is used only where no other was found, or where most clusters react. A cluster is heaped if an atom sits on top of others, or stands over 1.2 Å above one and clearly further from the slab, so an upright one counts. Any other is called flat, and can be tilted, puckered or even three-dimensional. Either may be a saddle. This method missed our own marks against measurements. In r²SCAN+rVV10, dimers' binding on metals had a median error of 47% (0.09 eV; always guessing the measured median gives 34%), too strong in 6 of 14, with the right sign in 10 of 11 changes over 0.1 eV. Lone atoms' binding, nearly all on metals, had a median error of 26% (0.53 eV; always guessing the measured median gives 15%), too strong in 21 of 26, with the right sign in 48 of 62 changes over 0.1 eV. Whether the flat cluster of six is the lower gave the observed wetting in 50 of 59 pairs, and wrongly said 'wets' in 9 and 'does not wet' in 0, while guessing that metals alone are wetted gets 50. No nitride, silica or passivated face was among these. The search can miss a form's lowest cluster, and the slab, its mesh or a sheet's cell can be too small. A search of twice the effort from another seed, on 25 random pairs whose surface mostly stays intact, ended over 0.1 eV lower for 8 of 129 structures and as much higher for 1 (by at most 1.2 eV, or 11% of that one's binding against free atoms). It found 6 forms that the first hadn't, and missed 3. With a denser mesh (and a metal one layer thicker) or a wider sheet, the binding per atom of 12 clusters of four against free atoms moved by at most 0.09 eV (2%). Heaped less flat moved by at most 0.11 eV (10% of its mean size), but for one case whose new search missed the lowest heap, by 2.0 eV."], "members": [{"member": "2 atoms", "r²SCAN+rVV10": 1.09, "RPBE": 0.84, "PBEsol": 1.11}, {"member": "3 atoms", "r²SCAN+rVV10": 1.1, "RPBE": 0.89, "PBEsol": 1.12}, {"member": "4 atoms", "r²SCAN+rVV10": 0.94, "RPBE": 0.73, "PBEsol": 0.9}, {"member": "5 atoms", "note": "Its own record lists doubts.", "r²SCAN+rVV10": 0.97, "RPBE": 0.97, "PBEsol": 1.09}, {"member": "6 atoms", "note": "Its own record lists doubts.", "r²SCAN+rVV10": 0.93, "RPBE": 0.71, "PBEsol": 0.93}], "agreement": {"margin": 0.05, "all methods": {"on_each_member's_sign": {"agree": 5, "disagree": 0}, "on_each_pair's_order": {"agree": 4, "disagree": 2, "too_close_to_tell": 4}}, "RPBE against r²SCAN+rVV10": {"on_each_member's_sign": {"agree": 5, "disagree": 0}, "on_each_pair's_order": {"agree": 4, "disagree": 2, "too_close_to_tell": 4}, "mean_difference": -0.178, "mean_absolute_difference_as_percent_of_the_mean_size": 17.7, "mean_absolute_difference_in_changes_between_members_as_percent_of_their_mean_size": 104.1}, "PBEsol against r²SCAN+rVV10": {"on_each_member's_sign": {"agree": 5, "disagree": 0}, "on_each_pair's_order": {"agree": 4, "disagree": 0, "too_close_to_tell": 6}, "mean_difference": 0.024, "mean_absolute_difference_as_percent_of_the_mean_size": 4.0, "mean_absolute_difference_in_changes_between_members_as_percent_of_their_mean_size": 69.4}}}, {"quantity": "energy per atom over the bulk metal, in eV", "methods_and_checks": ["Slab DFT in our DFT code, on the lowest flat and heaped clusters that a search with learned potentials and DFT found. Each semilocal method relaxed those, and any hybrid's or VASP's values are single points. A positive binding is a gain. One that breaks or much stretches a bond of the slab counts as reacted, and is used only where no other was found, or where most clusters react. A cluster is heaped if an atom sits on top of others, or stands over 1.2 Å above one and clearly further from the slab, so an upright one counts. Any other is called flat, and can be tilted, puckered or even three-dimensional. Either may be a saddle. This method missed our own marks against measurements. In r²SCAN+rVV10, dimers' binding on metals had a median error of 47% (0.09 eV; always guessing the measured median gives 34%), too strong in 6 of 14, with the right sign in 10 of 11 changes over 0.1 eV. Lone atoms' binding, nearly all on metals, had a median error of 26% (0.53 eV; always guessing the measured median gives 15%), too strong in 21 of 26, with the right sign in 48 of 62 changes over 0.1 eV. Whether the flat cluster of six is the lower gave the observed wetting in 50 of 59 pairs, and wrongly said 'wets' in 9 and 'does not wet' in 0, while guessing that metals alone are wetted gets 50. No nitride, silica or passivated face was among these. The search can miss a form's lowest cluster, and the slab, its mesh or a sheet's cell can be too small. A search of twice the effort from another seed, on 25 random pairs whose surface mostly stays intact, ended over 0.1 eV lower for 8 of 129 structures and as much higher for 1 (by at most 1.2 eV, or 11% of that one's binding against free atoms). It found 6 forms that the first hadn't, and missed 3. With a denser mesh (and a metal one layer thicker) or a wider sheet, the binding per atom of 12 clusters of four against free atoms moved by at most 0.09 eV (2%). Heaped less flat moved by at most 0.11 eV (10% of its mean size), but for one case whose new search missed the lowest heap, by 2.0 eV."], "members": [{"member": "2 atoms", "r²SCAN+rVV10": 1.35, "RPBE": 1.11, "PBEsol": 1.36}, {"member": "3 atoms", "r²SCAN+rVV10": 1.17, "RPBE": 0.96, "PBEsol": 1.17}, {"member": "4 atoms", "r²SCAN+rVV10": 1.12, "RPBE": 0.92, "PBEsol": 1.13}, {"member": "5 atoms", "note": "Its own record lists doubts.", "r²SCAN+rVV10": 1.08, "RPBE": 0.85, "PBEsol": 1.07}, {"member": "6 atoms", "note": "Its own record lists doubts.", "r²SCAN+rVV10": 1.06, "RPBE": 0.84, "PBEsol": 1.06}], "agreement": {"margin": 0.04, "all methods": {"on_each_member's_sign": {"agree": 5, "disagree": 0}, "on_each_pair's_order": {"agree": 7, "disagree": 0, "too_close_to_tell": 3}}, "RPBE against r²SCAN+rVV10": {"on_each_member's_sign": {"agree": 5, "disagree": 0}, "on_each_pair's_order": {"agree": 7, "disagree": 0, "too_close_to_tell": 3}, "mean_difference": -0.22, "mean_absolute_difference_as_percent_of_the_mean_size": 19.0, "mean_absolute_difference_in_changes_between_members_as_percent_of_their_mean_size": 14.9}, "PBEsol against r²SCAN+rVV10": {"on_each_member's_sign": {"agree": 5, "disagree": 0}, "on_each_pair's_order": {"agree": 7, "disagree": 0, "too_close_to_tell": 3}, "mean_difference": 0.002, "mean_absolute_difference_as_percent_of_the_mean_size": 0.5, "mean_absolute_difference_in_changes_between_members_as_percent_of_their_mean_size": 7.5}}}]}